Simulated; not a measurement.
{"material": "6H SiC(0001)B on R-3m RbNdO₂(0001)", "family": "junctions of semiconductors and insulators", "design": {"substrate": "RbNdO2", "film": "SiC 6H", "fit": 1}, "method": "One abrupt interface between two stoichiometric slabs in vacuum, at 0 K, with the film strained to the substrate. Indices are on the axes of each space group's standard setting. Each crystal was relaxed beforehand in r²SCAN+rVV10 in VASP. The learned potential PET-MAD ranked its faces and endings, and with D3 chose the arrangement, and but for magnetic metals and some other magnets set the film's thinning and inner displacements and each slab's far face, which DFT holds as they are. r²SCAN+rVV10 in our DFT code (PAW, 480 eV, dipole correction) relaxed up to 6 Å on each side of the interface, and the same atoms of each slab alone, for up to three pairs of endings. The values are those of the pair with the highest work of separation less the cost of its two cuts, which is the potential's less what the bare slabs gain in DFT. Band edges are those of the unstrained bulk crystals in HSE06, plus any spin–orbit shift from r²SCAN in VASP, lined up by the atoms' potentials in each slab's middle, and followed to the interface along any field there.", "check_against_measurements": {"summary": "The valence offsets were compared with published measurements on 103 pairs, whatever face was measured, and the conduction offsets on 40, many of them derived from measured gaps. They were 0.91 and 0.93 eV off (root mean square). Half of the valence offsets were within 0.38 eV, but 19 missed by over 1 eV, and the worst by 3.9 eV. Sorted afterwards, those with a face that is said to be made neutral by a partly filled plane, or with a warning of a field, did no better than predicting no change, and those with a gap of over 6 eV were about 1.2 eV off. The work and the dipole are unchecked. About a fifth of the library was added after this comparison: most of its magnets, ordered alloys and semimetals, every crystal of over 24 atoms, and those with Pr, Nd or a noble gas.", "properties": {"valence offset": {"bar": "missed, with a mean error in a change of 0.92 eV, against a bar of 0.35 and 1.76 for predicting no change", "least_change_taken_as_resolved": "0.95 eV"}, "conduction offset": {"bar": "missed, with a mean error in a change of 0.70 eV, against a bar of 0.35 and 1.42 for predicting no change", "least_change_taken_as_resolved": "0.95 eV"}}}, "warnings": ["The 4f electrons of Nd are held in the core, as for a trivalent atom, by pslibrary's PAW files with an added f projector that was set by agreement with VASP.", "In real RbNdO₂, 4f levels can lie inside this gap, which may then be narrower by half an eV or more, and neither code has them.", "Nothing tests how far the two crystals would react in time, or whether this interface could be grown. Other faces, endings or oxygen contents can give very different values."], "caution": "Some of these results are doubtful; see the notes after them.", "substrate": {"formula": "RbNdO2", "space_group": "R-3m", "lattice_lengths_A": [3.634, 3.634, 19.558], "face": "(0001)", "cells_in_the_ending": 2, "outer_planes_before_relaxing": "Rb, O₂ at 2.1 Å", "on_the_relaxed_bare_face": "each element's outermost atom lies at a depth of 0.0 Å for Rb, 1.7 Å for O and 2.9 Å for Nd", "hse06_gap_eV": 4.79, "r2scan_rvv10_gap_without_spin_orbit_coupling_eV": 3.8, "spin_orbit_coupling_included": true, "bare_ionisation_energy_eV": 2.39, "bare_electron_affinity_eV": -2.4}, "film": {"formula": "SiC", "space_group": "P6_3mc (6H)", "lattice_lengths_A": [3.074, 3.074, 15.086], "face": "(0001)B", "cells_in_the_ending": 4, "outer_planes_before_relaxing": "Si, C₄ at 1.9 Å, Si₄ at 2.5 Å", "on_the_relaxed_bare_face": "each element's outermost atom lies at a depth of 0.0 Å for Si and 0.9 Å for C", "note": "The lattice lengths are the unstrained crystal's, and the bare levels the strained film's.", "hse06_gap_eV": 2.91, "r2scan_rvv10_gap_without_spin_orbit_coupling_eV": 2.36, "spin_orbit_coupling_included": false, "bare_ionisation_energy_eV": 6.15, "bare_electron_affinity_eV": 3.23}, "fit": "8 cells of SiC(0001)B on 6 of RbNdO₂(0001), with [11-20] along [1-100], in 68.6 Å² and 216 atoms; the film is strained by +2.4% and +2.4% in the plane and −0.4% along its normal", "values": {"valence_offset_eV": -1.07, "conduction_offset_eV": -2.95, "work_of_separation_J_per_m2": 0.47, "shortest_distance_across_A": 3.06, "interface_dipole_eV": 2.69, "alignment": "staggered (type II), with the lower conduction edge in SiC and the higher valence edge in RbNdO₂"}, "standard_errors": {}, "definitions": {"valence_offset_eV": "The film's valence edge less the substrate's.", "conduction_offset_eV": "The film's conduction edge less the substrate's.", "work_of_separation_J_per_m2": "The energy to part the interface into two relaxed slabs, with the film still strained.", "shortest_distance_across_A": "The shortest distance between an atom of the substrate and one of the film.", "interface_dipole_eV": "How far joining raises the film's levels against the substrate's, from where a common vacuum level puts them."}, "search": ["the learned potential PET-MAD, with D3's dispersion, relaxed 30 placings of 3 pairs of endings, and has a work of separation of 0.93 J/m² for this one", "RbNdO₂(0001) is made neutral by a partly filled outer plane, and ends, before relaxing and in 2 cells of its face, in Rb, O₂ at 2.1 Å", "SiC(0001)B is made neutral by a partly filled outer plane, and ends, before relaxing and in 4 cells of its face, in Si, C₄ at 1.9 Å, Si₄ at 2.5 Å", "the potential has no spin, and was given La in place of Nd"], "other_endings": ["in the same DFT with SiC ending in C₃, Si₄ at 0.6 Å, C₄ at 2.5 Å, which ranks 0.04 J/m² behind: valence offset −0.65 eV, conduction offset −2.52 eV, dipole +4.42 eV and work of separation 0.65 J/m², with a bare ionisation energy of 7.46 eV for SiC and C–Rb nearest across (its joined cell's furthest atom, of Si, moved 0.30 Å; less sure, for a field in a slab, next to no gap in the joined cell, states deep in a bare slab's gap and a rearranged bare slab)", "in the same DFT with SiC ending in another arrangement of the same planes, which ranks 0.12 J/m² behind: valence offset −0.88 eV, conduction offset −2.75 eV, dipole +2.77 eV and work of separation 0.52 J/m², with a bare ionisation energy of 6.04 eV for SiC and C–Rb nearest across (its joined cell's furthest atom, of Rb, moved 2.46 Å; less sure, for a field in a slab, next to no gap in the joined cell, states deep in a bare slab's gap, a rearranged joined cell and a rearranged bare slab)"], "bonding": "shortest distance across 3.06 Å (C–Rb, the film's atom first); contacts within 1.17 times their covalent radii and 0.7 Å of both atoms' shortest: C–Rb 4.4 per nm² at 3.06–3.38 Å, Si–Rb 5.8 per nm² at 3.39–3.81 Å", "structure": {"cell_A": [[-5.451, -3.147, 0.0], [5.451, -9.441, 0.0], [0.0, 0.0, 56.0]], "symbols": "Rb O O Nd Nd O O Rb Rb O O Nd Nd O O Rb Rb O O Nd Nd O O Rb Rb O O Nd Nd O O Rb Rb O O Nd Nd O O Rb Rb O O Nd Nd O O Rb Rb O O Nd Nd O O Rb Rb O O Nd Nd O O Rb Rb O O Nd Nd O O Rb Si Si Si C C C C Si Si Si Si C C C C Si Si Si Si C C C C Si Si Si Si C C C C Si Si Si Si C C C C Si Si Si Si C C C C Si Si Si Si C C C C Si Si Si Si C C C C Si Si Si Si C C C C Si Si Si Si C C C C Si Si Si Si C C C C Si Si Si Si C C C C Si Si Si Si C C C C Si Si Si Si C C C C Si Si Si Si C C C C Si Si Si Si C C C C Si Si Si Si C C C C Si Si Si Si C C C C Si", "substrate_atoms": 72, "positions_from_the_learned_potential_A": [[-0.2, -6.41, 6.8], [-1.77, -7.31, 8.79], [1.7, -7.41, 8.59], [1.81, -5.25, 9.74], [-0.02, -8.4, 10.0], [0.04, -6.27, 11.18], [3.56, -6.33, 11.08], [1.82, -7.34, 13.15], [-1.82, -7.34, 13.15], [-0.0, -8.39, 15.21], [1.82, -5.25, 15.21], [3.63, -6.29, 16.41], [0.0, -6.29, 16.41], [1.82, -7.34, 17.6], [-1.82, -7.34, 17.6], [1.82, -5.25, 19.67], [0.0, -8.39, 19.67], [-0.03, -6.31, 21.57], [-1.78, -9.41, 21.64], [-1.83, -7.35, 23.0], [1.82, -7.34, 22.82], [1.76, -5.27, 23.96], [0.07, -8.34, 24.07], [-0.03, -6.26, 26.1], [-2.02, -3.27, 6.8], [-3.58, -4.17, 8.79], [-0.12, -4.26, 8.59], [-0.01, -2.1, 9.74], [-1.84, -5.25, 10.0], [-1.78, -3.12, 11.18], [1.75, -3.19, 11.08], [-0.0, -4.2, 13.15], [-3.63, -4.2, 13.15], [-1.82, -5.25, 15.21], [-0.0, -2.1, 15.21], [1.82, -3.15, 16.41], [-1.82, -3.15, 16.41], [0.0, -4.2, 17.6], [-3.63, -4.2, 17.6], [-0.0, -2.1, 19.67], [-1.82, -5.25, 19.67], [-1.85, -3.16, 21.57], [-3.59, -6.26, 21.65], [-3.63, -4.19, 23.04], [0.01, -4.19, 22.81], [-0.05, -2.12, 23.93], [-1.74, -5.21, 24.08], [-1.48, -3.02, 26.16], [1.61, -9.56, 6.8], [0.05, -10.46, 8.79], [3.52, -10.56, 8.59], [3.63, -8.39, 9.74], [1.8, -11.55, 10.0], [1.85, -9.42, 11.18], [5.38, -9.48, 11.08], [3.63, -10.49, 13.15], [0.0, -10.49, 13.15], [1.82, -11.54, 15.21], [3.63, -8.39, 15.21], [5.45, -9.44, 16.41], [1.82, -9.44, 16.41], [3.63, -10.49, 17.6], [0.0, -10.49, 17.6], [3.63, -8.39, 19.67], [1.82, -11.54, 19.67], [1.79, -9.45, 21.57], [0.05, -12.55, 21.65], [-0.0, -10.49, 23.02], [-1.81, -1.05, 22.8], [3.59, -8.42, 23.94], [1.9, -11.48, 24.09], [1.99, -9.32, 26.07], [-2.24, -1.6, 49.2], [-5.06, -3.22, 49.2], [0.39, -3.12, 49.2], [1.33, -4.74, 49.01], [-4.18, -4.74, 48.99], [-1.37, -6.37, 48.99], [-1.37, -3.12, 48.99], [1.33, -4.74, 47.02], [-4.09, -4.75, 47.13], [-1.41, -6.29, 47.13], [-1.41, -3.2, 47.13], [-2.3, -1.6, 46.5], [-2.3, -4.75, 46.48], [-5.03, -3.17, 46.5], [0.42, -3.17, 46.5], [-2.3, -1.6, 44.6], [-2.3, -4.74, 44.6], [-5.03, -3.17, 44.6], [0.42, -3.17, 44.6], [-3.21, -6.32, 43.99], [-3.21, -3.17, 43.99], [-0.49, -4.74, 43.99], [-0.49, -1.6, 43.99], [-3.21, -6.32, 42.1], [-3.21, -3.17, 42.1], [-0.48, -4.74, 42.1], [-0.48, -1.6, 42.1], [1.33, -4.74, 41.49], [-4.12, -4.74, 41.49], [-1.39, -6.32, 41.49], [-1.39, -3.17, 41.49], [1.33, -4.74, 39.59], [-4.12, -4.74, 39.59], [-1.39, -6.31, 39.59], [-1.39, -3.17, 39.59], [-3.21, -6.32, 38.98], [-3.21, -3.17, 38.98], [-0.48, -4.74, 38.98], [-0.48, -1.59, 38.98], [-3.21, -6.32, 37.09], [-3.21, -3.17, 37.09], [-0.49, -4.74, 37.09], [-0.49, -1.6, 37.09], [-2.3, -1.6, 36.48], [-2.3, -4.74, 36.48], [-5.03, -3.17, 36.48], [0.42, -3.17, 36.48], [-2.31, -1.6, 34.58], [-2.31, -4.74, 34.58], [-5.03, -3.17, 34.58], [0.42, -3.17, 34.58], [1.33, -4.74, 33.98], [-4.12, -4.74, 33.98], [-1.4, -6.32, 33.98], [-1.4, -3.17, 33.98], [1.32, -4.75, 32.07], [-4.13, -4.74, 32.07], [-1.38, -6.32, 32.07], [-1.4, -3.17, 32.09], [-2.29, -1.63, 31.42], [-2.3, -4.74, 31.51], [-5.05, -3.15, 31.46], [0.41, -3.17, 31.51], [-2.3, -1.61, 29.41], [-2.22, -4.75, 29.62], [-5.08, -3.09, 29.54], [0.37, -3.25, 29.61], [-3.28, -6.21, 29.03], [-3.26, -3.27, 28.97], [-0.48, -4.77, 29.02], [-0.38, -1.6, 28.97], [-4.1, -4.79, 27.84], [-2.24, -7.89, 49.2], [0.39, -6.37, 49.2], [0.39, -9.41, 49.2], [1.33, -11.04, 49.01], [1.27, -7.89, 48.99], [4.09, -9.52, 48.99], [-1.37, -9.42, 48.99], [1.33, -11.04, 47.02], [1.36, -7.89, 47.13], [4.04, -9.44, 47.13], [-1.41, -9.5, 47.13], [-2.3, -7.89, 46.5], [3.15, -7.89, 46.48], [0.42, -6.32, 46.5], [0.42, -9.47, 46.5], [-2.3, -7.89, 44.6], [3.15, -7.89, 44.6], [0.42, -6.32, 44.6], [0.42, -9.46, 44.6], [2.24, -9.46, 43.99], [2.24, -6.32, 43.99], [-0.49, -11.04, 43.99], [-0.49, -7.89, 43.99], [2.24, -9.46, 42.1], [2.24, -6.32, 42.1], [-0.48, -11.04, 42.1], [-0.48, -7.89, 42.1], [1.33, -11.04, 41.49], [1.33, -7.89, 41.49], [4.06, -9.46, 41.49], [-1.39, -9.46, 41.49], [1.33, -11.04, 39.59], [1.33, -7.89, 39.59], [4.06, -9.46, 39.59], [-1.39, -9.46, 39.59], [2.24, -9.46, 38.98], [2.24, -6.32, 38.98], [-0.48, -11.04, 38.98], [-0.48, -7.89, 38.98], [2.24, -9.46, 37.09], [2.24, -6.32, 37.09], [-0.49, -11.04, 37.09], [-0.49, -7.89, 37.09], [-2.3, -7.89, 36.48], [3.15, -7.89, 36.48], [0.42, -6.32, 36.48], [0.42, -9.46, 36.48], [-2.31, -7.89, 34.58], [3.15, -7.89, 34.58], [0.42, -6.32, 34.58], [0.42, -9.46, 34.58], [1.33, -11.04, 33.98], [1.33, -7.89, 33.98], [4.05, -9.47, 33.98], [-1.4, -9.47, 33.98], [1.34, -11.04, 32.07], [1.33, -7.89, 32.09], [4.04, -9.48, 32.07], [-1.4, -9.46, 32.08], [-2.32, -7.87, 31.46], [3.14, -7.89, 31.52], [0.44, -6.34, 31.42], [0.42, -9.46, 31.52], [-2.35, -7.81, 29.54], [3.1, -7.96, 29.62], [0.43, -6.33, 29.42], [0.49, -9.46, 29.62], [2.24, -9.49, 29.07], [2.34, -6.33, 28.98], [-0.56, -10.93, 29.02], [-0.54, -7.98, 28.97], [-1.4, -9.51, 27.83]], "relaxed_positions_A": [[-0.2, -6.41, 6.8], [-1.77, -7.31, 8.79], [1.7, -7.41, 8.59], [1.81, -5.25, 9.74], [-0.02, -8.4, 10.0], [0.04, -6.27, 11.18], [3.56, -6.33, 11.08], [1.82, -7.34, 13.15], [-1.82, -7.34, 13.15], [0.0, -8.39, 15.21], [1.82, -5.25, 15.21], [3.63, -6.29, 16.41], [0.0, -6.29, 16.41], [1.82, -7.34, 17.6], [-1.82, -7.34, 17.6], [1.82, -5.25, 19.67], [0.0, -8.39, 19.67], [-0.03, -6.31, 21.67], [-1.76, -9.41, 21.75], [-1.82, -7.34, 23.04], [1.84, -7.33, 22.83], [1.77, -5.28, 23.99], [0.1, -8.34, 24.13], [0.17, -6.19, 25.99], [-2.02, -3.27, 6.8], [-3.58, -4.17, 8.79], [-0.12, -4.26, 8.59], [-0.01, -2.1, 9.74], [-1.84, -5.25, 10.0], [-1.78, -3.12, 11.18], [1.75, -3.19, 11.08], [0.0, -4.2, 13.15], [-3.63, -4.2, 13.15], [-1.82, -5.25, 15.21], [0.0, -2.1, 15.21], [1.82, -3.15, 16.41], [-1.82, -3.15, 16.41], [0.0, -4.2, 17.6], [-3.63, -4.2, 17.6], [0.0, -2.1, 19.67], [-1.82, -5.25, 19.67], [-1.83, -3.16, 21.68], [-3.58, -6.26, 21.75], [-3.62, -4.19, 23.05], [0.02, -4.19, 22.83], [-0.04, -2.13, 24.02], [-1.71, -5.19, 24.13], [-1.6, -3.06, 26.0], [1.61, -9.56, 6.8], [0.05, -10.46, 8.79], [3.52, -10.56, 8.59], [3.63, -8.39, 9.74], [1.8, -11.55, 10.0], [1.85, -9.42, 11.18], [5.38, -9.48, 11.08], [3.63, -10.49, 13.15], [0.0, -10.49, 13.15], [1.82, -11.54, 15.21], [3.63, -8.39, 15.21], [5.45, -9.44, 16.41], [1.82, -9.44, 16.41], [3.63, -10.49, 17.6], [0.0, -10.49, 17.6], [3.63, -8.39, 19.67], [1.82, -11.54, 19.67], [1.79, -9.46, 21.67], [0.06, -12.56, 21.75], [0.01, -10.5, 23.03], [-1.8, -1.04, 22.83], [3.59, -8.42, 23.99], [1.92, -11.49, 24.12], [1.97, -9.37, 25.95], [-2.27, -1.6, 49.17], [-5.09, -3.23, 49.17], [0.36, -3.12, 49.17], [1.3, -4.75, 48.98], [-4.2, -4.75, 48.96], [-1.39, -6.38, 48.95], [-1.39, -3.13, 48.95], [1.3, -4.75, 46.99], [-4.11, -4.75, 47.1], [-1.44, -6.3, 47.1], [-1.44, -3.21, 47.1], [-2.33, -1.6, 46.47], [-2.33, -4.75, 46.45], [-5.06, -3.18, 46.47], [0.39, -3.18, 46.47], [-2.33, -1.6, 44.57], [-2.33, -4.75, 44.57], [-5.05, -3.18, 44.57], [0.4, -3.18, 44.57], [-3.24, -6.32, 43.95], [-3.24, -3.18, 43.95], [-0.51, -4.75, 43.95], [-0.51, -1.6, 43.95], [-3.24, -6.32, 42.06], [-3.24, -3.18, 42.06], [-0.51, -4.75, 42.06], [-0.51, -1.6, 42.06], [1.31, -4.75, 41.46], [-4.15, -4.75, 41.46], [-1.42, -6.32, 41.46], [-1.42, -3.18, 41.46], [1.31, -4.75, 39.56], [-4.15, -4.75, 39.56], [-1.42, -6.32, 39.56], [-1.42, -3.17, 39.56], [-3.24, -6.32, 38.95], [-3.24, -3.17, 38.95], [-0.51, -4.75, 38.95], [-0.51, -1.6, 38.95], [-3.24, -6.32, 37.06], [-3.24, -3.18, 37.06], [-0.51, -4.75, 37.06], [-0.51, -1.6, 37.06], [-2.33, -1.6, 36.44], [-2.33, -4.75, 36.44], [-5.06, -3.18, 36.44], [0.4, -3.18, 36.44], [-2.33, -1.6, 34.55], [-2.33, -4.75, 34.55], [-5.06, -3.18, 34.55], [0.39, -3.18, 34.55], [1.3, -4.75, 33.95], [-4.15, -4.75, 33.95], [-1.42, -6.32, 33.95], [-1.42, -3.18, 33.95], [1.29, -4.76, 32.04], [-4.15, -4.75, 32.04], [-1.41, -6.32, 32.04], [-1.43, -3.17, 32.06], [-2.31, -1.64, 31.36], [-2.33, -4.75, 31.47], [-5.07, -3.15, 31.42], [0.39, -3.18, 31.47], [-2.34, -1.59, 29.37], [-2.21, -4.75, 29.6], [-5.12, -3.07, 29.53], [0.33, -3.28, 29.6], [-3.31, -6.22, 28.97], [-3.3, -3.28, 28.91], [-0.51, -4.77, 28.96], [-0.4, -1.6, 28.91], [-4.14, -4.78, 28.01], [-2.27, -7.9, 49.17], [0.36, -6.38, 49.17], [0.36, -9.42, 49.17], [1.3, -11.05, 48.98], [1.25, -7.9, 48.96], [4.06, -9.52, 48.95], [-1.39, -9.42, 48.95], [1.3, -11.05, 46.99], [1.34, -7.9, 47.1], [4.01, -9.44, 47.1], [-1.44, -9.5, 47.1], [-2.33, -7.9, 46.47], [3.12, -7.9, 46.45], [0.4, -6.32, 46.47], [0.39, -9.47, 46.47], [-2.33, -7.9, 44.57], [3.12, -7.9, 44.57], [0.4, -6.32, 44.57], [0.4, -9.47, 44.57], [2.21, -9.47, 43.95], [2.21, -6.32, 43.95], [-0.51, -11.04, 43.95], [-0.51, -7.9, 43.95], [2.21, -9.47, 42.06], [2.21, -6.32, 42.06], [-0.51, -11.04, 42.06], [-0.51, -7.9, 42.06], [1.31, -11.04, 41.46], [1.31, -7.9, 41.46], [4.03, -9.47, 41.46], [-1.42, -9.47, 41.46], [1.31, -11.04, 39.56], [1.31, -7.89, 39.56], [4.03, -9.47, 39.56], [-1.42, -9.47, 39.56], [2.21, -9.47, 38.95], [2.21, -6.32, 38.95], [-0.51, -11.04, 38.95], [-0.51, -7.9, 38.95], [2.21, -9.47, 37.06], [2.21, -6.32, 37.06], [-0.51, -11.04, 37.06], [-0.51, -7.9, 37.06], [-2.33, -7.9, 36.44], [3.12, -7.9, 36.44], [0.4, -6.32, 36.44], [0.4, -9.47, 36.44], [-2.33, -7.9, 34.55], [3.12, -7.9, 34.55], [0.39, -6.32, 34.55], [0.39, -9.47, 34.55], [1.3, -11.05, 33.95], [1.3, -7.9, 33.95], [4.03, -9.47, 33.95], [-1.42, -9.47, 33.95], [1.32, -11.04, 32.04], [1.3, -7.89, 32.06], [4.02, -9.48, 32.04], [-1.42, -9.47, 32.05], [-2.35, -7.87, 31.42], [3.11, -7.89, 31.48], [0.41, -6.35, 31.36], [0.39, -9.46, 31.48], [-2.38, -7.81, 29.53], [3.06, -7.98, 29.6], [0.39, -6.33, 29.37], [0.5, -9.46, 29.6], [2.22, -9.49, 29.0], [2.32, -6.32, 28.91], [-0.58, -10.93, 28.98], [-0.58, -8.0, 28.91], [-1.41, -9.5, 27.93]], "largest_force_eV_per_A": 0.071}, "notes_on_the_results": {"warnings": ["Alone, the slab of RbNdO₂ has states deep in its gap, as a face that isn't fully reconstructed does. Its bare levels, the dipole and the work may therefore be far from a real surface's, and so may the line-up where the crystals hardly bond.", "The slab of SiC carries a field, by which its levels are put 0.33 eV higher at the interface than in its middle. The values are less sure for that.", "Alone, the slab of SiC has states deep in its gap, as a face that isn't fully reconstructed does. Its bare levels, the dipole and the work may therefore be far from a real surface's, and so may the line-up where the crystals hardly bond.", "The joined cell has rearranged, moving an atom of Si in SiC by 2.1 Å, and another search could end elsewhere.", "Alone, the slab of RbNdO₂ has rearranged, moving an atom of Rb by 2.3 Å. Its bare levels are that slab's, and the work is measured against it.", "Alone, the slab of SiC has rearranged, moving an atom of Si by 2.1 Å. Its bare levels are that slab's, and the work is measured against it."]}, "run_times": ["structure search with the learned potential PET-MAD and D3 (216 atoms): 913 s on 16 vCPUs (AMD EPYC).", "r²SCAN+rVV10 potentials and edges of a bulk crystal in our DFT code, 2 runs (4 to 12 atoms): 4 to 10 s each on 16 vCPUs (AMD EPYC).", "HSE06 band edges of a bulk crystal in our DFT code (4 atoms): 22 s on 16 vCPUs (AMD EPYC).", "HSE06 band edges of a bulk crystal in our DFT code (12 atoms): 13 s on 16 vCPUs (Intel Xeon).", "r²SCAN+rVV10 relaxation of a slab in our DFT code, 6 runs (144 to 216 atoms): 132 to 1,842 s each on 16 vCPUs (AMD EPYC, Intel Xeon).", "r²SCAN+rVV10 single point of a slab in our DFT code, 7 runs (72 to 216 atoms): 46 to 647 s each on 16 vCPUs (Intel Xeon).", "r²SCAN+rVV10 relaxation of a slab in our DFT code (72 atoms): 451 s on 16 vCPUs (Intel Xeon)."]}